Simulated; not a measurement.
{"material": "amorphous Ge₂₈Si₁₅Se₃₄.₂Te₂₂.₈", "family": "chalcogenide glasses", "design": {"Ge": 28, "As": 0, "Sb": 0, "Si": 15, "Ga": 0, "chalcogens": {"Se": 60, "Te": 40}}, "nominal_atomic_percent": {"Ge": 28, "Si": 15, "Se": 34.2, "Te": 22.8}, "method": "One small cell of this glass, which a learned potential quenched from the melt. r²SCAN-D3 in the DFT code relaxed the atoms without spin, in a cell whose volume the potential had set, and HSE06 was run on the result. A gap lies between a cell's highest filled and lowest empty levels at Γ. The gap without tail states leaves about four orbitals per hundred atoms out of each band. The formation energy is from the elements' crystals, with no correction. The quench is many orders of magnitude faster than any real melt's, and the glass has no hydrogen or pores, so a deposited film may be denser or lighter. This composition may crystallise or unmix when it is really melted. In tests r²SCAN-D3 lowered the potential's resting cells by 20 to 75 meV/atom, so the potential's structures are approximate.", "check_against_measurements": "None of these values has been checked against measurements.", "atoms_in_the_cell": {"Ge": 22, "Se": 27, "Si": 12, "Te": 18}, "shows_crystalline_order": false, "formation_energy_ev_per_atom": -0.127, "r2scan_gap_ev": 0.743, "r2scan_gap_without_tail_states_ev": 1.474, "hse06_gap_ev": 1.098, "hse06_gap_without_tail_states_ev": 1.887, "relaxation": {"converged": true, "steps": 10, "energy_change_ev": -2.328, "largest_force_left_ev_per_angstrom": 0.05}, "structure_from_the_learned_potential": {"cubic_cell_side_angstrom": 13.46, "positions_angstrom": {"Ge": [[12.048, 6.292, 13.181], [11.32, 8.467, 9.453], [0.429, 9.058, 5.671], [7.773, 5.512, 0.247], [10.563, 3.554, 11.859], [13.378, 2.816, 0.481], [4.163, 7.239, 10.213], [9.336, 6.751, 10.332], [6.966, 10.725, 12.134], [7.424, 7.107, 6.722], [12.66, 10.746, 7.166], [12.977, 0.989, 12.286], [6.971, 0.705, 1.325], [7.805, 11.244, 2.552], [12.71, 9.343, 13.248], [8.487, 10.687, 8.877], [1.246, 0.842, 10.556], [2.037, 3.055, 9.86], [5.73, 0.459, 8.394], [2.696, 6.208, 7.158], [7.887, 3.444, 4.082], [13.31, 12.036, 1.847]], "Se": [[13.086, 6.939, 6.562], [7.396, 8.907, 2.414], [11.202, 4.019, 0.764], [1.629, 6.95, 10.265], [0.129, 6.532, 2.807], [0.269, 10.217, 9.284], [3.919, 8.483, 2.873], [2.542, 12.472, 7.369], [9.183, 12.045, 4.339], [12.007, 9.968, 2.338], [6.163, 5.014, 3.533], [8.596, 2.299, 2.112], [2.179, 11.801, 2.355], [12.202, 5.146, 10.759], [2.77, 5.302, 4.847], [12.242, 13.132, 7.406], [9.028, 5.281, 7.291], [11.687, 3.97, 4.947], [12.92, 12.096, 12.974], [5.399, 5.578, 7.301], [3.047, 13.072, 11.569], [10.858, 1.292, 11.243], [1.681, 8.957, 13.366], [5.07, 1.881, 0.369], [4.949, 10.815, 0.135], [0.687, 2.023, 2.59], [5.812, 12.658, 3.118]], "Si": [[2.082, 9.546, 2.047], [9.572, 4.834, 5.134], [7.194, 12.948, 4.977], [0.823, 0.284, 8.214], [5.437, 8.865, 1.192], [4.828, 4.56, 5.331], [12.199, 6.171, 4.594], [7.09, 1.744, 5.565], [4.802, 1.081, 11.717], [1.063, 4.914, 11.036], [0.292, 8.782, 3.279], [2.364, 10.403, 8.385]], "Te": [[8.097, 4.289, 11.217], [9.54, 7.507, 12.972], [9.909, 7.023, 3.908], [8.09, 1.661, 7.818], [5.437, 6.915, 13.038], [10.278, 9.509, 7.151], [6.177, 11.606, 6.846], [1.776, 4.579, 13.403], [7.274, 8.179, 9.311], [12.197, 0.508, 3.119], [4.625, 3.105, 10.158], [10.351, 10.491, 10.858], [3.004, 8.945, 6.386], [1.21, 2.683, 7.415], [8.702, 12.226, 0.303], [4.582, 2.055, 5.666], [6.837, 13.281, 10.883], [3.991, 9.942, 10.201]]}}, "structure_relaxed_by_dft": {"cubic_cell_side_angstrom": 13.46, "positions_angstrom": {"Ge": [[12.001, 6.32, 13.17], [11.377, 8.082, 9.333], [0.361, 9.024, 5.681], [7.736, 5.477, 0.129], [10.535, 3.548, 11.73], [13.241, 2.932, 0.21], [4.258, 7.373, 10.401], [9.257, 6.965, 10.362], [7.312, 11.145, 11.967], [7.221, 7.076, 6.638], [12.603, 10.64, 7.23], [12.741, 0.809, 12.41], [6.805, 0.802, 1.035], [7.953, 11.283, 2.445], [12.983, 9.107, 13.111], [8.548, 10.633, 9.055], [1.057, 0.866, 10.648], [1.871, 3.038, 9.868], [5.831, 0.53, 8.549], [2.575, 6.086, 7.06], [7.923, 3.3, 4.137], [13.206, 11.918, 1.662]], "Se": [[12.995, 6.906, 6.49], [7.475, 8.93, 2.42], [10.932, 4.025, 0.596], [1.611, 7.046, 10.295], [0.2, 6.454, 2.831], [0.354, 10.258, 9.265], [4.192, 8.957, 2.965], [2.725, 12.522, 7.465], [9.247, 11.852, 4.375], [12.079, 9.734, 2.193], [6.269, 5.013, 3.775], [8.523, 2.247, 2.134], [1.954, 11.819, 2.523], [12.127, 5.184, 10.716], [2.769, 5.192, 4.739], [12.438, 13.004, 7.09], [8.959, 5.39, 7.205], [11.694, 3.905, 5.02], [13.069, 11.606, 12.79], [5.194, 5.535, 7.401], [2.875, 13.334, 11.847], [10.7, 1.328, 11.118], [1.966, 8.732, 0.049], [4.794, 2.254, 0.677], [5.319, 11.029, 0.052], [0.434, 2.125, 2.37], [6.001, 12.586, 3.11]], "Si": [[2.198, 9.579, 2.097], [9.551, 4.788, 5.089], [7.27, 12.845, 5.065], [0.876, 0.19, 8.267], [5.582, 9.071, 1.131], [4.778, 4.443, 5.395], [12.152, 6.075, 4.515], [7.178, 1.636, 5.706], [4.539, 1.432, 12.043], [1.061, 4.996, 10.983], [0.39, 8.697, 3.274], [2.473, 10.444, 8.42]], "Te": [[8.153, 4.467, 11.017], [9.426, 7.57, 12.963], [9.911, 6.875, 3.71], [8.216, 1.649, 7.959], [5.308, 6.979, 13.115], [10.276, 9.428, 7.116], [6.27, 11.59, 6.986], [1.67, 4.734, 13.396], [7.155, 8.152, 9.287], [11.964, 0.489, 2.699], [4.426, 3.311, 10.326], [10.632, 10.153, 10.811], [2.904, 8.896, 6.401], [1.077, 2.592, 7.437], [9.211, 11.922, 0.337], [4.665, 1.933, 5.706], [6.806, 0.361, 11.311], [3.979, 10.085, 10.338]]}}, "run_times": ["a learned potential's quench at 0.5 K/ps in LAMMPS, 4 melts to a run, 4 runs (399 to 400 atoms): 6,033 to 6,313 s each on 4 vCPUs (AMD EPYC).", "a learned potential's quench of 6 small cells in LAMMPS (79 atoms): 357 s on 4 vCPUs (AMD EPYC).", "r²SCAN-D3 relaxation, 6 runs (79 to 82 atoms): 88 to 315 s each on 16 vCPUs (AMD EPYC, Intel Xeon).", "r²SCAN-D3 single point, 6 runs (79 to 82 atoms): 8 to 20 s each on 16 vCPUs (AMD EPYC, Intel Xeon).", "HSE06 single point, 6 runs (79 to 82 atoms): 28 to 82 s each on 16 vCPUs (AMD EPYC, Intel Xeon)."]}